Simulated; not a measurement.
{"material": "F-43m YNiBi(110) on I-42d CuInTe₂(110)", "family": "junctions of semiconductors and insulators", "design": {"substrate": "CuInTe2", "film": "YNiBi", "fit": 1}, "method": "One abrupt interface between two stoichiometric slabs in vacuum, at 0 K, with the film strained to the substrate. Indices are on the axes of each space group's standard setting. Each crystal was relaxed beforehand in r²SCAN+rVV10 in VASP. The learned potential PET-MAD ranked its faces and endings, and with D3 chose the arrangement, and but for magnetic metals and some other magnets set the film's thinning and inner displacements and each slab's far face, which DFT holds as they are. r²SCAN+rVV10 in our DFT code (PAW, 480 eV, dipole correction) relaxed up to 6 Å on each side of the interface, and the same atoms of each slab alone, for up to three pairs of endings. The values are those of the pair with the highest work of separation less the cost of its two cuts, which is the potential's less what the bare slabs gain in DFT. Band edges are those of the unstrained bulk crystals in HSE06, plus any spin–orbit shift from r²SCAN in VASP, lined up by the atoms' potentials in each slab's middle, and followed to the interface along any field there.", "check_against_measurements": {"summary": "The valence offsets were compared with published measurements on 103 pairs, whatever face was measured, and the conduction offsets on 40, many of them derived from measured gaps. They were 0.91 and 0.93 eV off (root mean square). Half of the valence offsets were within 0.38 eV, but 19 missed by over 1 eV, and the worst by 3.9 eV. Sorted afterwards, those with a face that is said to be made neutral by a partly filled plane, or with a warning of a field, did no better than predicting no change, and those with a gap of over 6 eV were about 1.2 eV off. The work and the dipole are unchecked. About a fifth of the library was added after this comparison: most of its magnets, ordered alloys and semimetals, every crystal of over 24 atoms, and those with Pr, Nd or a noble gas.", "properties": {"valence offset": {"bar": "missed, with a mean error in a change of 0.92 eV, against a bar of 0.35 and 1.76 for predicting no change", "least_change_taken_as_resolved": "0.95 eV"}, "conduction offset": {"bar": "missed, with a mean error in a change of 0.70 eV, against a bar of 0.35 and 1.42 for predicting no change", "least_change_taken_as_resolved": "0.95 eV"}}}, "known_limit": "Our DFT code often warns that a k-mesh, which is shifted off Γ, lacks the crystal's symmetry. For 107 bulk crystals with that warning, the HSE06 gaps were within 0.1 eV of VASP's. Its effect on the slabs is untested.", "warnings": ["Spin–orbit coupling may close or invert YNiBi's gap, which these edges don't allow for, so they may be out by a few tenths of an eV.", "Nothing tests how far the two crystals would react in time, or whether this interface could be grown. Other faces, endings or oxygen contents can give very different values."], "caution": "Some of these results are doubtful; see the notes after them.", "substrate": {"formula": "CuInTe2", "space_group": "I-42d", "lattice_lengths_A": [6.209, 6.209, 12.407], "face": "(110)", "cells_in_the_ending": 1, "outer_planes_before_relaxing": "CuInTe, Te at 0.3 Å, CuInTe at 2.3 Å, Te at 2.5 Å", "on_the_relaxed_bare_face": "each element's outermost atom lies at a depth of 0.0 Å for Te, 0.9 Å for Cu and 0.9 Å for In", "hse06_gap_eV": 0.83, "r2scan_rvv10_gap_without_spin_orbit_coupling_eV": 0.46, "spin_orbit_coupling_included": true, "bare_ionisation_energy_eV": 5.0, "bare_electron_affinity_eV": 4.17}, "film": {"formula": "YNiBi", "space_group": "F-43m", "lattice_lengths_A": [6.427, 6.427, 6.427], "face": "(110)", "cells_in_the_ending": 1, "outer_planes_before_relaxing": "YNiBi, YNiBi at 2.3 Å", "on_the_relaxed_bare_face": "each element's outermost atom lies at a depth of 0.0 Å for Bi, 0.2 Å for Y and 0.4 Å for Ni", "note": "The lattice lengths are the unstrained crystal's, and the bare levels the strained film's.", "hse06_gap_eV": 0.22, "r2scan_rvv10_gap_without_spin_orbit_coupling_eV": 0.3, "spin_orbit_coupling_included": true, "bare_ionisation_energy_eV": 3.64, "bare_electron_affinity_eV": 3.42}, "fit": "2 cells of YNiBi(110) on 1 of CuInTe₂(110), with [1-12] along [1-11], in 54.5 Å² and 104 atoms; the film is strained by −3.4% and −3.5% in the plane and +2.6% along its normal", "values": {"valence_offset_eV": 0.78, "conduction_offset_eV": 0.17, "work_of_separation_J_per_m2": 1.64, "shortest_distance_across_A": 2.58, "interface_dipole_eV": -0.58, "alignment": "staggered (type II), with the lower conduction edge in CuInTe₂ and the higher valence edge in YNiBi"}, "standard_errors": {"valence_offset_eV": 0.2, "conduction_offset_eV": 0.2, "interface_dipole_eV": 0.2}, "definitions": {"valence_offset_eV": "The film's valence edge less the substrate's.", "conduction_offset_eV": "The film's conduction edge less the substrate's.", "work_of_separation_J_per_m2": "The energy to part the interface into two relaxed slabs, with the film still strained.", "shortest_distance_across_A": "The shortest distance between an atom of the substrate and one of the film.", "interface_dipole_eV": "How far joining raises the film's levels against the substrate's, from where a common vacuum level puts them.", "standard_errors": "Rough allowances for tied endings, a field in a slab, charge in r²SCAN's bands or a semimetal's gap on the k-mesh. They aren't statistical, and leave out the method's own error."}, "search": ["the learned potential PET-MAD, with D3's dispersion, relaxed 32 placings, and has a work of separation of 1.59 J/m² for this one", "CuInTe₂ ends, before relaxing and in one cell of its face, in CuInTe, Te at 0.3 Å, CuInTe at 2.3 Å, Te at 2.5 Å", "YNiBi ends, before relaxing and in one cell of its face, in YNiBi, YNiBi at 2.3 Å"], "other_endings": [], "bonding": "shortest distance across 2.58 Å (Ni–Te, the film's atom first); contacts within 1.17 times their covalent radii and 0.7 Å of both atoms' shortest: Ni–Te 3.7 per nm² at 2.58–2.66 Å, Ni–In 1.8 per nm² at 2.62 Å, Bi–Cu 1.8 per nm² at 2.74 Å, Y–Cu 1.8 per nm² at 2.87 Å, Bi–In 3.7 per nm² at 2.89–3.30 Å, Y–Te 7.3 per nm² at 3.04–3.14 Å", "structure": {"cell_A": [[7.6, 0.0, 0.0], [-2.527, 7.167, 0.0], [0.0, 0.0, 60.48]], "symbols": "Te Cu In Te Te Cu In Te Te Cu In Te Te Cu In Te Te Cu In Te Te Cu In Te Te Cu In Te Te Cu In Te Te Cu In Te Te Cu In Te Te Cu In Te Y Ni Bi Y Ni Bi Y Ni Bi Y Ni Bi Y Ni Bi Y Ni Bi Y Ni Bi Y Ni Bi Y Ni Bi Y Ni Bi Y Ni Bi Y Ni Bi Y Ni Bi Y Ni Bi Y Ni Bi Y Ni Bi Y Ni Bi Y Ni Bi Y Ni Bi Y Ni Bi", "substrate_atoms": 44, "positions_from_the_learned_potential_A": [[-0.02, 2.8, 7.57], [2.16, 3.86, 8.38], [7.07, 0.18, 8.4], [2.29, 6.18, 7.46], [3.76, 2.51, 9.79], [1.48, 7.07, 9.73], [-1.27, 3.65, 9.92], [-1.06, 6.42, 10.09], [2.63, 6.36, 11.94], [-2.52, 7.16, 12.08], [2.54, 3.55, 12.1], [-0.08, 2.56, 12.25], [-1.35, 6.15, 14.14], [6.34, 3.58, 14.29], [3.8, 0.0, 14.29], [3.89, 2.81, 14.44], [0.09, 2.81, 16.34], [2.54, 3.58, 16.49], [7.6, 0.0, 16.49], [2.45, 6.15, 16.64], [3.72, 2.56, 18.53], [3.8, 0.0, 18.68], [6.34, 3.58, 18.68], [-1.17, 6.39, 18.83], [2.63, 6.39, 20.73], [7.6, 0.0, 20.88], [2.54, 3.58, 20.88], [-0.08, 2.56, 21.03], [-1.35, 6.15, 22.92], [6.34, 3.58, 23.07], [3.8, 0.0, 23.07], [3.89, 2.81, 23.22], [0.18, 2.78, 25.03], [2.59, 3.64, 25.29], [5.04, 7.16, 25.24], [2.41, 6.2, 25.47], [3.63, 2.62, 27.38], [3.72, 0.07, 27.49], [6.3, 3.46, 27.26], [-1.22, 6.31, 27.56], [2.16, 6.35, 29.73], [4.87, 6.9, 29.56], [4.21, 4.24, 29.72], [-0.17, 2.45, 29.68], [2.34, 0.7, 52.85], [2.27, 3.43, 52.67], [-0.2, 2.49, 53.02], [1.08, 4.28, 50.56], [1.06, 6.98, 50.56], [3.6, 2.5, 50.53], [2.34, 0.7, 48.22], [2.32, 3.4, 48.22], [-0.21, 2.51, 48.21], [1.08, 4.28, 45.88], [1.06, 6.98, 45.88], [3.59, 2.51, 45.88], [2.34, 0.7, 43.55], [2.32, 3.4, 43.55], [-0.21, 2.51, 43.55], [1.08, 4.28, 41.22], [1.06, 6.98, 41.22], [3.59, 2.51, 41.22], [2.34, 0.7, 38.89], [2.32, 3.4, 38.89], [-0.21, 2.51, 38.89], [1.08, 4.29, 36.58], [1.06, 6.98, 36.58], [3.59, 2.52, 36.56], [2.34, 0.67, 34.27], [2.33, 3.41, 34.25], [-0.18, 2.51, 34.28], [1.06, 4.25, 31.81], [1.07, 6.94, 31.98], [3.52, 2.42, 31.98], [4.88, 4.28, 52.85], [4.81, 7.02, 52.67], [2.34, 6.07, 53.02], [6.14, 0.7, 50.56], [6.12, 3.4, 50.56], [-1.46, 6.08, 50.53], [4.88, 4.28, 48.22], [4.86, 6.98, 48.22], [2.32, 6.09, 48.21], [6.14, 0.7, 45.88], [6.12, 3.4, 45.88], [-1.48, 6.09, 45.88], [4.88, 4.28, 43.55], [4.86, 6.98, 43.55], [2.32, 6.09, 43.55], [6.14, 0.7, 41.22], [6.12, 3.4, 41.22], [-1.48, 6.09, 41.22], [4.88, 4.28, 38.89], [4.86, 6.98, 38.89], [2.32, 6.09, 38.89], [6.14, 0.69, 36.56], [6.12, 3.4, 36.56], [-1.49, 6.08, 36.57], [4.92, 4.27, 34.16], [4.86, 6.96, 34.22], [2.33, 6.06, 34.23], [6.14, 0.77, 31.96], [5.94, 3.51, 31.5], [-1.45, 6.14, 31.86]], "relaxed_positions_A": [[-0.02, 2.8, 7.57], [2.16, 3.86, 8.38], [7.07, 0.18, 8.4], [2.29, 6.18, 7.46], [3.76, 2.51, 9.79], [1.48, 7.07, 9.73], [-1.27, 3.65, 9.92], [-1.06, 6.42, 10.09], [2.63, 6.36, 11.94], [-2.52, 7.16, 12.08], [2.54, 3.55, 12.1], [-0.08, 2.56, 12.25], [-1.35, 6.15, 14.14], [6.34, 3.58, 14.29], [3.8, 0.0, 14.29], [3.89, 2.81, 14.44], [0.09, 2.81, 16.34], [2.54, 3.58, 16.49], [7.6, 0.0, 16.49], [2.45, 6.15, 16.64], [3.72, 2.56, 18.53], [3.8, 0.0, 18.68], [6.34, 3.58, 18.68], [-1.17, 6.39, 18.83], [2.63, 6.39, 20.73], [7.6, 0.0, 20.88], [2.54, 3.58, 20.88], [-0.08, 2.56, 21.03], [-1.35, 6.15, 22.92], [6.34, 3.58, 23.07], [3.8, 0.0, 23.07], [3.89, 2.81, 23.22], [0.19, 2.78, 25.02], [2.62, 3.65, 25.31], [5.05, 7.15, 25.25], [2.41, 6.21, 25.47], [3.67, 2.7, 27.46], [3.74, 0.13, 27.47], [6.35, 3.47, 27.28], [-1.21, 6.33, 27.58], [2.16, 6.31, 29.67], [4.86, 6.92, 29.53], [4.24, 4.25, 29.9], [-0.15, 2.43, 29.68], [2.31, 0.68, 52.8], [2.24, 3.42, 52.63], [-0.22, 2.48, 52.97], [1.05, 4.27, 50.51], [1.03, 6.97, 50.52], [3.57, 2.48, 50.48], [2.32, 0.68, 48.17], [2.3, 3.39, 48.17], [-0.24, 2.49, 48.17], [1.05, 4.27, 45.84], [1.03, 6.97, 45.84], [3.56, 2.49, 45.84], [2.32, 0.68, 43.51], [2.3, 3.39, 43.51], [-0.24, 2.49, 43.51], [1.05, 4.27, 41.18], [1.03, 6.97, 41.18], [3.56, 2.49, 41.18], [2.32, 0.68, 38.85], [2.3, 3.39, 38.85], [-0.24, 2.49, 38.84], [1.05, 4.27, 36.53], [1.04, 6.96, 36.54], [3.56, 2.51, 36.52], [2.31, 0.65, 34.25], [2.29, 3.38, 34.21], [-0.22, 2.52, 34.19], [1.1, 4.24, 31.78], [1.11, 6.89, 31.95], [3.47, 2.35, 31.94], [4.85, 4.27, 52.8], [4.78, 7.0, 52.63], [2.31, 6.06, 52.97], [6.11, 0.68, 50.51], [6.1, 3.38, 50.52], [-1.49, 6.07, 50.48], [4.85, 4.27, 48.17], [4.83, 6.97, 48.17], [2.3, 6.08, 48.17], [6.11, 0.68, 45.84], [6.1, 3.39, 45.84], [-1.5, 6.08, 45.84], [4.85, 4.27, 43.51], [4.83, 6.97, 43.51], [2.3, 6.08, 43.51], [6.11, 0.68, 41.18], [6.1, 3.39, 41.18], [-1.5, 6.08, 41.18], [4.85, 4.27, 38.85], [4.83, 6.97, 38.85], [2.3, 6.08, 38.84], [6.11, 0.69, 36.52], [6.1, 3.39, 36.5], [-1.52, 6.07, 36.53], [4.87, 4.27, 34.14], [4.84, 6.98, 34.19], [2.3, 6.05, 34.21], [6.13, 0.71, 31.93], [6.01, 3.45, 31.67], [-1.43, 6.14, 31.81]], "largest_force_eV_per_A": 0.01}, "notes_on_the_results": {"warnings": ["In the slab of YNiBi, the elements' potentials have shifted from the bulk's by amounts that differ by 0.29 eV, and their mean places its edges.", "In r²SCAN's narrower gaps the two crystals' bands overlap, so charge that passes between them may make the offsets too small.", "The joined cell has rearranged, moving an atom of In in CuInTe₂ by 1.9 Å, and another search could end elsewhere."]}, "run_times": ["structure search with the learned potential PET-MAD and D3 (104 atoms): 182 s on 16 vCPUs (Intel Xeon).", "r²SCAN+rVV10 potentials and edges of a bulk crystal in our DFT code, 2 runs (3 to 8 atoms): 7 to 10 s each on 16 vCPUs (AMD EPYC).", "HSE06 band edges of a bulk crystal in our DFT code, 2 runs (3 to 8 atoms): 12 to 14 s each on 16 vCPUs (AMD EPYC).", "r²SCAN+rVV10 relaxation of a slab in our DFT code, 3 runs (44 to 104 atoms): 61 to 862 s each on 16 vCPUs (AMD EPYC, Intel Xeon).", "r²SCAN+rVV10 single point of a slab in our DFT code, 3 runs (44 to 104 atoms): 106 to 419 s each on 16 vCPUs (Intel Xeon)."]}